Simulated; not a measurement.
{"series": "W clusters on bare β-Mo₂N(001)", "what_changes": "the number of atoms", "about": "These values are gathered from the members' own records, and the series may have further members that aren't given here. A pair of members is compared in the methods that have both. The methods disagree on it if two put it in opposite orders, each by more than any stated margin, and it's otherwise too close to tell if one is within that margin. Signs are counted likewise. A percentage is null where the mean size is within the margin. Agreement between methods doesn't show that they're right.", "quantities": [{"quantity": "binding of the last atom, against a lone adatom, in eV", "methods_and_checks": ["Slab DFT in our DFT code, on the lowest flat and heaped clusters that a search with learned potentials and DFT found. Each semilocal method relaxed those, and any hybrid's or VASP's values are single points. A positive binding is a gain. One that breaks or much stretches a bond of the slab counts as reacted, and is used only where no other was found, or where most clusters react. A cluster is heaped if an atom sits on top of others, or stands over 1.2 Å above one and clearly further from the slab, so an upright one counts. Any other is called flat, and can be tilted, puckered or even three-dimensional. Either may be a saddle. This method missed our own marks against measurements. In r²SCAN+rVV10, dimers' binding on metals had a median error of 47% (0.09 eV; always guessing the measured median gives 34%), too strong in 6 of 14, with the right sign in 10 of 11 changes over 0.1 eV. Lone atoms' binding, nearly all on metals, had a median error of 26% (0.53 eV; always guessing the measured median gives 15%), too strong in 21 of 26, with the right sign in 48 of 62 changes over 0.1 eV. Whether the flat cluster of six is the lower gave the observed wetting in 50 of 59 pairs, and wrongly said 'wets' in 9 and 'does not wet' in 0, while guessing that metals alone are wetted gets 50. No nitride, silica or passivated face was among these. The search can miss a form's lowest cluster, and the slab, its mesh or a sheet's cell can be too small. A search of twice the effort from another seed, on 25 random pairs whose surface mostly stays intact, ended over 0.1 eV lower for 8 of 129 structures and as much higher for 1 (by at most 1.2 eV, or 11% of that one's binding against free atoms). It found 6 forms that the first hadn't, and missed 3. With a denser mesh (and a metal one layer thicker) or a wider sheet, the binding per atom of 12 clusters of four against free atoms moved by at most 0.09 eV (2%). Heaped less flat moved by at most 0.11 eV (10% of its mean size), but for one case whose new search missed the lowest heap, by 2.0 eV."], "members": [{"member": "2 atoms", "note": "A reacted structure lies 1.4 eV lower in PBEsol. Its own record lists doubts.", "PBEsol": 0.47, "r²SCAN+rVV10": 0.69, "RPBE": 0.69}, {"member": "3 atoms", "note": "Its own record lists doubts.", "PBEsol": 1.22, "r²SCAN+rVV10": 1.39, "RPBE": 1.24}, {"member": "4 atoms", "note": "A reacted structure lies 0.6 eV lower in PBEsol. Its own record lists doubts.", "PBEsol": 1.7, "r²SCAN+rVV10": 1.78, "RPBE": 1.94}, {"member": "5 atoms", "note": "A reacted structure lies 0.6 eV lower in PBEsol. Its own record lists doubts.", "PBEsol": 1.14, "r²SCAN+rVV10": 1.48, "RPBE": 1.53}, {"member": "6 atoms", "note": "A reacted structure lies 0.4 eV lower in PBEsol. Its own record lists doubts.", "PBEsol": 1.36, "r²SCAN+rVV10": 1.44, "RPBE": 1.39}], "agreement": {"margin": 0.05, "all methods": {"on_each_member's_sign": {"agree": 5, "disagree": 0}, "on_each_pair's_order": {"agree": 7, "disagree": 2, "too_close_to_tell": 1}}, "r²SCAN+rVV10 against PBEsol": {"on_each_member's_sign": {"agree": 5, "disagree": 0}, "on_each_pair's_order": {"agree": 7, "disagree": 1, "too_close_to_tell": 2}, "mean_difference": 0.178, "mean_absolute_difference_as_percent_of_the_mean_size": 15.1, "mean_absolute_difference_in_changes_between_members_as_percent_of_their_mean_size": 24.6}, "RPBE against PBEsol": {"on_each_member's_sign": {"agree": 5, "disagree": 0}, "on_each_pair's_order": {"agree": 8, "disagree": 2}, "mean_difference": 0.18, "mean_absolute_difference_as_percent_of_the_mean_size": 15.3, "mean_absolute_difference_in_changes_between_members_as_percent_of_their_mean_size": 35.4}}}, {"quantity": "energy per atom over the bulk metal, in eV", "methods_and_checks": ["Slab DFT in our DFT code, on the lowest flat and heaped clusters that a search with learned potentials and DFT found. Each semilocal method relaxed those, and any hybrid's or VASP's values are single points. A positive binding is a gain. One that breaks or much stretches a bond of the slab counts as reacted, and is used only where no other was found, or where most clusters react. A cluster is heaped if an atom sits on top of others, or stands over 1.2 Å above one and clearly further from the slab, so an upright one counts. Any other is called flat, and can be tilted, puckered or even three-dimensional. Either may be a saddle. This method missed our own marks against measurements. In r²SCAN+rVV10, dimers' binding on metals had a median error of 47% (0.09 eV; always guessing the measured median gives 34%), too strong in 6 of 14, with the right sign in 10 of 11 changes over 0.1 eV. Lone atoms' binding, nearly all on metals, had a median error of 26% (0.53 eV; always guessing the measured median gives 15%), too strong in 21 of 26, with the right sign in 48 of 62 changes over 0.1 eV. Whether the flat cluster of six is the lower gave the observed wetting in 50 of 59 pairs, and wrongly said 'wets' in 9 and 'does not wet' in 0, while guessing that metals alone are wetted gets 50. No nitride, silica or passivated face was among these. The search can miss a form's lowest cluster, and the slab, its mesh or a sheet's cell can be too small. A search of twice the effort from another seed, on 25 random pairs whose surface mostly stays intact, ended over 0.1 eV lower for 8 of 129 structures and as much higher for 1 (by at most 1.2 eV, or 11% of that one's binding against free atoms). It found 6 forms that the first hadn't, and missed 3. With a denser mesh (and a metal one layer thicker) or a wider sheet, the binding per atom of 12 clusters of four against free atoms moved by at most 0.09 eV (2%). Heaped less flat moved by at most 0.11 eV (10% of its mean size), but for one case whose new search missed the lowest heap, by 2.0 eV."], "members": [{"member": "2 atoms", "note": "A reacted structure lies 1.4 eV lower in PBEsol. Its own record lists doubts.", "PBEsol": 2.54, "r²SCAN+rVV10": 2.69, "RPBE": 2.6}, {"member": "3 atoms", "note": "Its own record lists doubts.", "PBEsol": 2.21, "r²SCAN+rVV10": 2.34, "RPBE": 2.3}, {"member": "4 atoms", "note": "A reacted structure lies 0.6 eV lower in PBEsol. Its own record lists doubts.", "PBEsol": 1.93, "r²SCAN+rVV10": 2.07, "RPBE": 1.98}, {"member": "5 atoms", "note": "A reacted structure lies 0.6 eV lower in PBEsol. Its own record lists doubts.", "PBEsol": 1.87, "r²SCAN+rVV10": 1.96, "RPBE": 1.87}, {"member": "6 atoms", "note": "A reacted structure lies 0.4 eV lower in PBEsol. Its own record lists doubts.", "PBEsol": 1.8, "r²SCAN+rVV10": 1.9, "RPBE": 1.82}], "agreement": {"margin": 0.04, "all methods": {"on_each_member's_sign": {"agree": 5, "disagree": 0}, "on_each_pair's_order": {"agree": 10, "disagree": 0}}, "r²SCAN+rVV10 against PBEsol": {"on_each_member's_sign": {"agree": 5, "disagree": 0}, "on_each_pair's_order": {"agree": 10, "disagree": 0}, "mean_difference": 0.122, "mean_absolute_difference_as_percent_of_the_mean_size": 5.9, "mean_absolute_difference_in_changes_between_members_as_percent_of_their_mean_size": 8.8}, "RPBE against PBEsol": {"on_each_member's_sign": {"agree": 5, "disagree": 0}, "on_each_pair's_order": {"agree": 10, "disagree": 0}, "mean_difference": 0.044, "mean_absolute_difference_as_percent_of_the_mean_size": 2.1, "mean_absolute_difference_in_changes_between_members_as_percent_of_their_mean_size": 12.1}}}, {"quantity": "heaped less flat, for the whole cluster (positive if flat is lower), in eV", "methods_and_checks": ["Slab DFT in our DFT code, on the lowest flat and heaped clusters that a search with learned potentials and DFT found. Each semilocal method relaxed those, and any hybrid's or VASP's values are single points. A positive binding is a gain. One that breaks or much stretches a bond of the slab counts as reacted, and is used only where no other was found, or where most clusters react. A cluster is heaped if an atom sits on top of others, or stands over 1.2 Å above one and clearly further from the slab, so an upright one counts. Any other is called flat, and can be tilted, puckered or even three-dimensional. Either may be a saddle. This method missed our own marks against measurements. In r²SCAN+rVV10, dimers' binding on metals had a median error of 47% (0.09 eV; always guessing the measured median gives 34%), too strong in 6 of 14, with the right sign in 10 of 11 changes over 0.1 eV. Lone atoms' binding, nearly all on metals, had a median error of 26% (0.53 eV; always guessing the measured median gives 15%), too strong in 21 of 26, with the right sign in 48 of 62 changes over 0.1 eV. Whether the flat cluster of six is the lower gave the observed wetting in 50 of 59 pairs, and wrongly said 'wets' in 9 and 'does not wet' in 0, while guessing that metals alone are wetted gets 50. No nitride, silica or passivated face was among these. The search can miss a form's lowest cluster, and the slab, its mesh or a sheet's cell can be too small. A search of twice the effort from another seed, on 25 random pairs whose surface mostly stays intact, ended over 0.1 eV lower for 8 of 129 structures and as much higher for 1 (by at most 1.2 eV, or 11% of that one's binding against free atoms). It found 6 forms that the first hadn't, and missed 3. With a denser mesh (and a metal one layer thicker) or a wider sheet, the binding per atom of 12 clusters of four against free atoms moved by at most 0.09 eV (2%). Heaped less flat moved by at most 0.11 eV (10% of its mean size), but for one case whose new search missed the lowest heap, by 2.0 eV."], "members": [{"member": "4 atoms", "note": "A reacted structure lies 0.6 eV lower in PBEsol. Its own record lists doubts.", "PBEsol": 1.72, "r²SCAN+rVV10": 1.59, "RPBE": 1.21}, {"member": "5 atoms", "note": "A reacted structure lies 0.6 eV lower in PBEsol. Its own record lists doubts.", "PBEsol": -0.1, "r²SCAN+rVV10": -0.19, "RPBE": -0.41}, {"member": "6 atoms", "note": "A reacted structure lies 0.4 eV lower in PBEsol. Its own record lists doubts.", "PBEsol": -0.12, "r²SCAN+rVV10": -0.23, "RPBE": -0.23}], "agreement": {"margin": 0.05, "all methods": {"on_each_member's_sign": {"agree": 3, "disagree": 0}, "on_each_pair's_order": {"agree": 2, "disagree": 0, "too_close_to_tell": 1}}, "r²SCAN+rVV10 against PBEsol": {"on_each_member's_sign": {"agree": 3, "disagree": 0}, "on_each_pair's_order": {"agree": 2, "disagree": 0, "too_close_to_tell": 1}, "mean_difference": -0.11, "mean_absolute_difference_as_percent_of_the_mean_size": 17.0, "mean_absolute_difference_in_changes_between_members_as_percent_of_their_mean_size": 2.2}, "RPBE against PBEsol": {"on_each_member's_sign": {"agree": 3, "disagree": 0}, "on_each_pair's_order": {"agree": 2, "disagree": 0, "too_close_to_tell": 1}, "mean_difference": -0.31, "mean_absolute_difference_as_percent_of_the_mean_size": 47.9, "mean_absolute_difference_in_changes_between_members_as_percent_of_their_mean_size": 21.7}}}]}